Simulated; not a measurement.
{"series": "Reactions with Al(C2H5)3 in the gas: exchange of ligands, by its Al–C2H5, at a precursor's CH3", "what_changes": "the precursor, which may be a fragment of one or the product of its earlier exchanges, and may never have been made", "about": "These values are gathered from the members' own records, and the series may have further members that aren't given here. A pair of members is compared in the methods that have both. The methods disagree on it if two put it in opposite orders, each by more than any stated margin, and it's otherwise too close to tell if one is within that margin. Signs are counted likewise. A percentage is null where the mean size is within the margin. Agreement between methods doesn't show that they're right.", "quantities": [{"quantity": "the reaction's enthalpy at 298 K, in kJ/mol", "methods_and_checks": ["Single points in def2-TZVPD in PySCF, on ωB97X-D3(BJ) structures (or in a few cases ωB97X-V's) that the learned potential OrbMol-v2 proposed, with harmonic thermal terms. Each is one reaction of free molecules in the gas, which was listed by rule, and the pair may react faster in another way. Against measurements on small molecules, ωB97M-V missed three of our five marks. Its reaction enthalpies are off by 7 kJ/mol on average (8%) in 27 cases with no transition metal, which passed, and by 20 (24%) in 14 with one, which missed. Its 16 rates of abstraction are off threefold on average, which passed. Its 12 other rates are off twentyfold, and their changes between like cases by 106%, which missed. The worst are its only two of transition metals: Ti(NMe2)4 with NH3 is ten million times too slow, for no known reason, and Fe(CO)4 with H2, which changes spin, 20,000 times too fast. Its 20 activation energies are off by 7 kJ/mol (42%), which missed. In that order CCSD(T), which lacks that Ti case, is off by 6%, 16%, elevenfold, eightfold and 21%. Four more cases have no calculated rate. Nearly all the rates are of silanes and germanes, and none is of Mo, W, Ru, Rh or Ir, nor of an exchange between centres, a silylation, an addition to an oxo or a transfer of O."], "members": [{"member": "Al(CH3)2Cl + Al(C2H5)3 → Al(C2H5)(CH3)Cl + Al(C2H5)2(CH3)", "ωB97M-V": -1.0, "PW6B95-D3(BJ)": -1.2, "PBE0-D3(BJ)": -0.9, "r²SCAN-D4": -0.9}, {"member": "AlH(CH3)2 + Al(C2H5)3 → AlH(C2H5)(CH3) + Al(C2H5)2(CH3)", "ωB97M-V": -0.1, "PW6B95-D3(BJ)": -0.1, "PBE0-D3(BJ)": -0.1, "r²SCAN-D4": -0.2}, {"member": "Ga(CH3)3 + Al(C2H5)3 → Ga(C2H5)(CH3)2 + Al(C2H5)2(CH3)", "ωB97M-V": -3.6, "PW6B95-D3(BJ)": -3.3, "PBE0-D3(BJ)": -3.3, "r²SCAN-D4": -4.2}, {"member": "In(CH3)3 + Al(C2H5)3 → In(C2H5)(CH3)2 + Al(C2H5)2(CH3)", "ωB97M-V": -2.0, "PW6B95-D3(BJ)": -2.2, "PBE0-D3(BJ)": -2.2, "r²SCAN-D4": -3.1}, {"member": "Pt(CH3)2(cod) + Al(C2H5)3 → Pt(C2H5)(CH3)(cod) + Al(C2H5)2(CH3) (cod is 1,5-cyclooctadiene, C8H12)", "ωB97M-V": -8.7, "PW6B95-D3(BJ)": -9.1, "PBE0-D3(BJ)": -8.2, "r²SCAN-D4": -9.4}, {"member": "Pt(MeCp)(CH3)3 + Al(C2H5)3 → Pt(C2H5)(MeCp)(CH3)2 + Al(C2H5)2(CH3) (MeCp is methylcyclopentadienyl, C6H7)", "note": "Its own record has doubts.", "ωB97M-V": -19.1, "PW6B95-D3(BJ)": -18.5, "PBE0-D3(BJ)": -18.4, "r²SCAN-D4": -20.5}, {"member": "Ti(CH3)Cl3 + Al(C2H5)3 → Ti(C2H5)Cl3 + Al(C2H5)2(CH3)", "ωB97M-V": -13.9, "PW6B95-D3(BJ)": -15.2, "PBE0-D3(BJ)": -14.7, "r²SCAN-D4": -14.8}], "agreement": {"margin": 4.0, "all methods": {"on_each_member's_sign": {"agree": 3, "disagree": 0, "too_close_to_tell": 4}, "on_each_pair's_order": {"agree": 14, "disagree": 0, "too_close_to_tell": 7}}, "PW6B95-D3(BJ) against ωB97M-V": {"on_each_member's_sign": {"agree": 3, "disagree": 0, "too_close_to_tell": 4}, "on_each_pair's_order": {"agree": 14, "disagree": 0, "too_close_to_tell": 7}, "mean_difference": -0.171, "mean_absolute_difference_as_percent_of_the_mean_size": 6.2, "mean_absolute_difference_in_changes_between_members_as_percent_of_their_mean_size": 8.2}, "PBE0-D3(BJ) against ωB97M-V": {"on_each_member's_sign": {"agree": 3, "disagree": 0, "too_close_to_tell": 4}, "on_each_pair's_order": {"agree": 14, "disagree": 0, "too_close_to_tell": 7}, "mean_difference": 0.0857, "mean_absolute_difference_as_percent_of_the_mean_size": 5.4, "mean_absolute_difference_in_changes_between_members_as_percent_of_their_mean_size": 6.9}, "r²SCAN-D4 against ωB97M-V": {"on_each_member's_sign": {"agree": 3, "disagree": 0, "too_close_to_tell": 4}, "on_each_pair's_order": {"agree": 15, "disagree": 0, "too_close_to_tell": 6}, "mean_difference": -0.671, "mean_absolute_difference_as_percent_of_the_mean_size": 10.1, "mean_absolute_difference_in_changes_between_members_as_percent_of_their_mean_size": 7.6}}}, {"quantity": "the enthalpy of the fastest path's highest saddle over the free reactants at 298 K, in kJ/mol", "methods_and_checks": ["Single points in def2-TZVPD in PySCF, on ωB97X-D3(BJ) structures (or in a few cases ωB97X-V's) that the learned potential OrbMol-v2 proposed, with harmonic thermal terms. Each is one reaction of free molecules in the gas, which was listed by rule, and the pair may react faster in another way. Against measurements on small molecules, ωB97M-V missed three of our five marks. Its reaction enthalpies are off by 7 kJ/mol on average (8%) in 27 cases with no transition metal, which passed, and by 20 (24%) in 14 with one, which missed. Its 16 rates of abstraction are off threefold on average, which passed. Its 12 other rates are off twentyfold, and their changes between like cases by 106%, which missed. The worst are its only two of transition metals: Ti(NMe2)4 with NH3 is ten million times too slow, for no known reason, and Fe(CO)4 with H2, which changes spin, 20,000 times too fast. Its 20 activation energies are off by 7 kJ/mol (42%), which missed. In that order CCSD(T), which lacks that Ti case, is off by 6%, 16%, elevenfold, eightfold and 21%. Four more cases have no calculated rate. Nearly all the rates are of silanes and germanes, and none is of Mo, W, Ru, Rh or Ir, nor of an exchange between centres, a silylation, an addition to an oxo or a transfer of O."], "members": [{"member": "Pt(MeCp)(CH3)3 + Al(C2H5)3 → Pt(C2H5)(MeCp)(CH3)2 + Al(C2H5)2(CH3) (MeCp is methylcyclopentadienyl, C6H7)", "note": "Its own record has doubts.", "ωB97M-V": 66.0, "PW6B95-D3(BJ)": 47.6, "PBE0-D3(BJ)": 57.7, "r²SCAN-D4": 49.6}, {"member": "Ti(CH3)Cl3 + Al(C2H5)3 → Ti(C2H5)Cl3 + Al(C2H5)2(CH3)", "ωB97M-V": 11.0, "PW6B95-D3(BJ)": -0.1, "PBE0-D3(BJ)": 7.3, "r²SCAN-D4": 10.1}], "agreement": {"margin": 4.0, "all methods": {"on_each_member's_sign": {"agree": 1, "disagree": 0, "too_close_to_tell": 1}, "on_each_pair's_order": {"agree": 1, "disagree": 0}}, "PW6B95-D3(BJ) against ωB97M-V": {"on_each_member's_sign": {"agree": 1, "disagree": 0, "too_close_to_tell": 1}, "on_each_pair's_order": {"agree": 1, "disagree": 0}, "mean_difference": -14.8, "mean_absolute_difference_as_percent_of_the_mean_size": 38.3, "mean_absolute_difference_in_changes_between_members_as_percent_of_their_mean_size": 13.3}, "PBE0-D3(BJ) against ωB97M-V": {"on_each_member's_sign": {"agree": 2, "disagree": 0}, "on_each_pair's_order": {"agree": 1, "disagree": 0}, "mean_difference": -6.0, "mean_absolute_difference_as_percent_of_the_mean_size": 15.6, "mean_absolute_difference_in_changes_between_members_as_percent_of_their_mean_size": 8.4}, "r²SCAN-D4 against ωB97M-V": {"on_each_member's_sign": {"agree": 2, "disagree": 0}, "on_each_pair's_order": {"agree": 1, "disagree": 0}, "mean_difference": -8.65, "mean_absolute_difference_as_percent_of_the_mean_size": 22.5, "mean_absolute_difference_in_changes_between_members_as_percent_of_their_mean_size": 28.2}}}]}